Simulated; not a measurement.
{"formula": "RhIrAs6", "space_group": "C2/m", "property": "Bader charges", "method": {"name": "r²SCAN, with Bader's analysis of the density", "program": "our DFT code", "known_error": "In our tests on over 100 crystals, our DFT code's and VASP's mean charges of an element differed by 0.01 e in the median, and by about 0.3 e at most, in perchlorates, where our DFT code's match a calculation with all the electrons."}, "notes": ["Sites are numbered by element in the order of the structure's list, and are given only where an element's atoms differ by 0.05 e or more.", "A Bader charge is not an oxidation state: in a salt it's usually smaller, and in an alloy it also counts how the atoms share the space.", "Our own script averages the atoms' charges, and gives any maximum of the density on a bond between two like atoms of a non-metal or metalloid to those atoms.", "Electrons between the atoms, as in an electride, count as an atom's unless the density has a maximum there.", "The values leave out spin–orbit coupling."], "caution": "The crystal's structure or ground state is in some doubt; see the notes after the results.", "values": {"mean_charges_e": {"Rh": -0.12, "Ir": -0.26, "As": 0.06}, "charges_of_unlike_sites_e": {"As1": 0.09, "As2": 0.04, "As3": 0.06, "As4": 0.06}, "mean_basin_volumes_Å3": {"Rh": 17.1, "Ir": 19.4, "As": 19.4}}, "structure": {"cell": {"a": 12.032, "b": 8.506, "c": 8.509, "beta": 134.99}, "sites": [["Rh", "4e", 0.25, 0.25, 0], ["Ir", "4f", 0.25, 0.25, 0.5], ["As", "4i", 0.1521, 0, 0.5073], ["As", "4i", 0.1514, 0, 0.7973], ["As", "8j", 0.0005, 0.3546, 0.6523], ["As", "8j", 0.1454, 0.1518, 0.145]], "relaxed_in": "r²SCAN", "starting_structure": "a guess, made by putting other elements into another crystal's structure, and relaxing or resizing it with learned potentials"}, "ground_state": {"method": "r²SCAN", "program": "our DFT code", "energy_above_hull_meV_per_atom": 0, "magnetic_order": "none"}, "notes_on_the_results": {"notes": ["The remaining notes are on the crystal's structure and ground state.", "The ground state's bands, in r²SCAN, touch or overlap only slightly, and that functional can close a real gap."]}, "run_times": {"this_property": ["Our DFT code, r²SCAN single point with Bader charges (16 atoms, 108 k-points): 40 s on 4 vCPUs (Intel Xeon)."]}}